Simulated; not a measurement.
{"series": "Ordered monolayers: R = 1H,1H,2H,2H-perfluorodecyl; bare anatase TiO₂(101); 2.07 molecules per nm²", "what_changes": "the head", "about": "These values are gathered from the members' own records, and the series may have further members that aren't given here. A pair of members is compared in the methods that have both. The methods disagree on it if two put it in opposite orders, each by more than any stated margin, and it's otherwise too close to tell if one is within that margin. Signs are counted likewise. A percentage is null where the mean size is within the margin. Agreement between methods doesn't show that they're right.", "quantities": [{"quantity": "the energy of the equation, per molecule, in eV", "methods_and_checks": ["Plane-wave PAW DFT in VASP 6.6.1, at 0 K with no vibrations. rev-vdW-DF2 relaxed the structures, and r²SCAN+rVV10, optB88-vdW and BEEF-vdW are single points on those. These calculations missed our marks against measured monolayers, as their changes of work function are off by 69 to 87%, mostly too negative, and their energies are unchecked. A second, harder search of 55 random layers found a packing over 0.1 eV lower for 3 of them, by up to 0.3 eV (16%). It moved their changes of work function, which depend strongly on the packing, by about 0.14 eV (12%) on average, and by up to 1.6 eV."], "members": [{"member": "R–COOH → RCOO* + H*", "rev-vdW-DF2": -1.96, "r²SCAN+rVV10": -2.33, "optB88-vdW": -2.57, "BEEF-vdW": -1.71}, {"member": "R–NH₂ → RNH₂*", "rev-vdW-DF2": -1.96, "r²SCAN+rVV10": -2.25, "optB88-vdW": -2.51, "BEEF-vdW": -1.81}, {"member": "R–OH → RO* + H*", "rev-vdW-DF2": -1.54, "r²SCAN+rVV10": -1.84, "optB88-vdW": -2.09, "BEEF-vdW": -1.39}, {"member": "R–PO(OH)₂ → RPO₃H* + H*", "note": "Protons moved as it relaxed. In each cell the molecules have given 3 to the face, where by the equation they give 2. The values are of the relaxed structure.", "rev-vdW-DF2": -2.69, "r²SCAN+rVV10": -3.09, "optB88-vdW": -3.22, "BEEF-vdW": -2.3}, {"member": "R–SH → RS* + H*", "note": "Protons moved as it relaxed. In each cell the molecules have given none to the face, where by the equation they give 2. The values are of the relaxed structure.", "rev-vdW-DF2": -1.47, "r²SCAN+rVV10": -1.69, "optB88-vdW": -1.99, "BEEF-vdW": -1.4}, {"member": "R–SO₃H → RSO₃* + H*", "rev-vdW-DF2": -2.38, "r²SCAN+rVV10": -2.79, "optB88-vdW": -2.96, "BEEF-vdW": -2.1}], "agreement": {"margin": 0.1, "all methods": {"on_each_member's_sign": {"agree": 6, "disagree": 0}, "on_each_pair's_order": {"agree": 13, "disagree": 0, "too_close_to_tell": 2}}, "r²SCAN+rVV10 against rev-vdW-DF2": {"on_each_member's_sign": {"agree": 6, "disagree": 0}, "on_each_pair's_order": {"agree": 13, "disagree": 0, "too_close_to_tell": 2}, "mean_difference": -0.332, "mean_absolute_difference_as_percent_of_the_mean_size": 16.6, "mean_absolute_difference_in_changes_between_members_as_percent_of_their_mean_size": 15.7}, "optB88-vdW against rev-vdW-DF2": {"on_each_member's_sign": {"agree": 6, "disagree": 0}, "on_each_pair's_order": {"agree": 13, "disagree": 0, "too_close_to_tell": 2}, "mean_difference": -0.557, "mean_absolute_difference_as_percent_of_the_mean_size": 27.8, "mean_absolute_difference_in_changes_between_members_as_percent_of_their_mean_size": 7.0}, "BEEF-vdW against rev-vdW-DF2": {"on_each_member's_sign": {"agree": 6, "disagree": 0}, "on_each_pair's_order": {"agree": 13, "disagree": 0, "too_close_to_tell": 2}, "mean_difference": 0.215, "mean_absolute_difference_as_percent_of_the_mean_size": 10.8, "mean_absolute_difference_in_changes_between_members_as_percent_of_their_mean_size": 24.2}}}, {"quantity": "the change of work function, in eV", "methods_and_checks": ["Plane-wave PAW DFT in VASP 6.6.1, at 0 K with no vibrations. rev-vdW-DF2 relaxed the structures, and r²SCAN+rVV10, optB88-vdW and BEEF-vdW are single points on those. These calculations missed our marks against measured monolayers, as their changes of work function are off by 69 to 87%, mostly too negative, and their energies are unchecked. A second, harder search of 55 random layers found a packing over 0.1 eV lower for 3 of them, by up to 0.3 eV (16%). It moved their changes of work function, which depend strongly on the packing, by about 0.14 eV (12%) on average, and by up to 1.6 eV."], "members": [{"member": "R–COOH → RCOO* + H*", "rev-vdW-DF2": -0.46, "r²SCAN+rVV10": -0.45, "optB88-vdW": -0.46, "BEEF-vdW": -0.41}, {"member": "R–NH₂ → RNH₂*", "rev-vdW-DF2": -1.22, "r²SCAN+rVV10": -1.23, "optB88-vdW": -1.22, "BEEF-vdW": -1.2}, {"member": "R–OH → RO* + H*", "rev-vdW-DF2": -0.74, "r²SCAN+rVV10": -0.69, "optB88-vdW": -0.74, "BEEF-vdW": -0.69}, {"member": "R–PO(OH)₂ → RPO₃H* + H*", "note": "Protons moved as it relaxed. In each cell the molecules have given 3 to the face, where by the equation they give 2. The values are of the relaxed structure.", "rev-vdW-DF2": 0.07, "r²SCAN+rVV10": 0.13, "optB88-vdW": 0.08, "BEEF-vdW": 0.15}, {"member": "R–SH → RS* + H*", "note": "Protons moved as it relaxed. In each cell the molecules have given none to the face, where by the equation they give 2. The values are of the relaxed structure.", "rev-vdW-DF2": -0.26, "r²SCAN+rVV10": -0.26, "optB88-vdW": -0.26, "BEEF-vdW": -0.24}, {"member": "R–SO₃H → RSO₃* + H*", "rev-vdW-DF2": 0.18, "r²SCAN+rVV10": 0.22, "optB88-vdW": 0.18, "BEEF-vdW": 0.25}], "agreement": {"margin": 0.3, "all methods": {"on_each_member's_sign": {"agree": 3, "disagree": 0, "too_close_to_tell": 3}, "on_each_pair's_order": {"agree": 12, "disagree": 0, "too_close_to_tell": 3}}, "r²SCAN+rVV10 against rev-vdW-DF2": {"on_each_member's_sign": {"agree": 3, "disagree": 0, "too_close_to_tell": 3}, "on_each_pair's_order": {"agree": 12, "disagree": 0, "too_close_to_tell": 3}, "mean_difference": 0.025, "mean_absolute_difference_as_percent_of_the_mean_size": 5.8, "mean_absolute_difference_in_changes_between_members_as_percent_of_their_mean_size": 5.5}, "optB88-vdW against rev-vdW-DF2": {"on_each_member's_sign": {"agree": 3, "disagree": 0, "too_close_to_tell": 3}, "on_each_pair's_order": {"agree": 12, "disagree": 0, "too_close_to_tell": 3}, "mean_difference": 0.00167, "mean_absolute_difference_as_percent_of_the_mean_size": 0.3, "mean_absolute_difference_in_changes_between_members_as_percent_of_their_mean_size": 0.5}, "BEEF-vdW against rev-vdW-DF2": {"on_each_member's_sign": {"agree": 3, "disagree": 0, "too_close_to_tell": 3}, "on_each_pair's_order": {"agree": 12, "disagree": 0, "too_close_to_tell": 3}, "mean_difference": 0.0483, "mean_absolute_difference_as_percent_of_the_mean_size": 9.9, "mean_absolute_difference_in_changes_between_members_as_percent_of_their_mean_size": 4.7}}}]}